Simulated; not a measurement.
{"formula": "V2CSe2", "space_group": "R-3m", "property": "magnetocrystalline anisotropy and orbital moments", "method": {"name": "r²SCAN with spin–orbit coupling, in the projected form, by second variation, summed by tetrahedra", "program": "dft", "known_error": "On 20 ferromagnetic metals in our tests, given their measured structures and orders, it had the measured easy direction for 16 and the anisotropy constant within a factor of two for 10, but another order can reverse its sign. r²SCAN has no unique form for spins that can tilt. On 60 random magnets with small cells, in the DFT code but with smearing, older PAW data and coarser k-meshes, the spin–orbit part in its multicollinear form, which we trust less, differed from the projected form's by a median of 21%, and had the other sign for 6. In the projected form, second variation came within 10% of self-consistent runs for 56 of the 58 of those that had both."}, "notes": ["The anisotropy is for 0 K, and includes the dipolar energy."], "caution": "The crystal's structure or ground state is in some doubt; see the notes after the results.", "structure": {"cell": {"a": 3.12, "c": 26.925}, "sites": [["V", "6c", 0, 0, 0.3724], ["C", "3a", 0, 0, 0], ["Se", "6c", 0, 0, 0.2306]], "relaxed_in": "r²SCAN+rVV10", "starting_structure": "a guess, made by putting other elements into a structure that a learned potential had relaxed, and scaling its cell"}, "values": {"anisotropy_constant_MJ_per_m3": 0.055, "anisotropy_energy_meV_per_magnetic_atom": 0.013, "easy_axis": "[0.50 1 −0.16]", "hard_axis": "[0.50 1 0.06]", "direction_is_clear_of_the_k_point_error": true}, "ground_state": {"method": "r²SCAN+rVV10", "program": "dft", "energy_above_hull_meV_per_atom": 108, "magnetic_order": "antiferromagnetic", "kind_of_order_is_decided_in_this_method": false}, "notes_on_the_results": {"notes": ["In the calculated order, spins are opposed in 1/3 of the V–V pairs at 2.77 Å and in 2/3 at 3.12 Å. The real crystal's pattern can be another.", "Spin–orbit coupling is added to the collinear state by second variation. In r²SCAN the spin moments within atomic spheres are V ±0.22 μB.", "The easiest direction is [0.50 1 −0.16]. Spins along a cost 0.0129 meV per magnetic atom more, and along [0.50 1 0.06], the hardest, 0.0208. The barrier between the first two is K = 0.055 MJ/m³, to within about 0.002 from the k-points and how they are summed. The order has less symmetry than the crystal, and this is for the domain whose spins are reversed by the shortest step along [110] and kept by that along a.", "In meV per magnetic atom, the energy along a less that along [0.50 1 −0.16] is made of +0.0124 from spin–orbit coupling in second variation with smearing, +0.0011 from removing the smearing and −0.0005 from the dipolar fields between the atoms (without a sample's shape). Half the change in each element's spin–orbit energy is V +0.0011, C −0.0001, Se +0.0108. That splits what two elements cause together equally between them, and would add up to the first part if second order were exact.", "Orbital moments projected on orthogonalised (Löwdin) atomic orbitals are all under 0.002 μB.", "The dipolar part is summed over the spin density of the run without spin–orbit coupling. It leaves out each atom's field on itself, taking an atom to be all the points that lie nearest to it.", "In its projected form, r²SCAN sees the spin density only along the direction that is being tested, so a tilt of the spins away from that direction has no exchange field.", "The finest k-mesh has 2,304 points. The directions' energies are summed on it by tetrahedra, which have no smearing but converge more slowly with the k-mesh. The density, the spin and orbital moments and the elements' shares have a Gaussian smearing of 0.1 eV. The PAW data and the cutoff, of 495 eV, are the defaults of the DFT code.", "The remaining notes are on the crystal's structure and ground state.", "The magnetic order is undecided, since the lowest states are too close to rank with confidence. DFT often gives a metal weak moments that the real one lacks, so this one's may not be real."]}, "run_times": {"this_property": ["r²SCAN single point (10 atoms, 288 k-points, spin-polarised): 18 s on 8 vCPUs (Intel Xeon).", "NumPy and SciPy, dipolar sum over the spin density: 3 s on 8 vCPUs (Intel Xeon).", "r²SCAN single point with force-theorem magnetic anisotropy, continued from the converged state (10 atoms, 288 k-points, 2,304-point k-mesh for the non-self-consistent bands, spin-polarised): 3.4 min on 8 vCPUs (Intel Xeon).", "Together these used 30 vCPU-minutes."]}}